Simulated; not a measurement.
{"series": "A film of polar (Pca2₁) Hf₀.₅Zr₀.₅O₂ (001), 8 cation planes thick, at the polar bulk's lattice, between two like electrodes, polarised upwards, with one added H atom between cation planes 1 and 2", "what_changes": "both electrodes", "about": "These values are gathered from the members' own records, and the series may have further members that aren't given here. A pair of members is compared in the methods that have both. The methods disagree on it if two put it in opposite orders, each by more than any stated margin, and it's otherwise too close to tell if one is within that margin. Signs are counted likewise. A percentage is null where the mean size is within the margin. Agreement between methods doesn't show that they're right.", "quantities": [{"quantity": "the energy to make the defect, in eV, against half of H₂", "methods_and_checks": ["Each is a shorted, periodic stack at 0 K, relaxed in r²SCAN+rVV10 in VASP from one domain, with interfaces that the learned potential PET-MAD proposed. The other methods are single points on that structure. The electrodes are strained onto the film, by amounts and in cells that can differ between members. An alloy is one ordered arrangement. A stack with an electrode of pure Fe, Co or Ni has collinear spin, and any other has no spin, even if it's magnetic. A defect can trade electrons with the electrodes, and a charged one is then a sheet of charge, which can cost more than a dilute one would. These energies have no measured values to be checked against. Faces of nearly the same energy can have very different barriers, and the search can miss a lower one. Between HfO₂, Hf₀.₅Zr₀.₅O₂ and ZrO₂ on one electrode, beyond the usual shift between those films, 30% of the barriers differed by over 0.25 eV (14% of their mean), and the worst by 2.5 eV, which can reverse the change on switching. So such a difference may come from the face that was found, and not from the film or electrode."], "members": [{"member": "Mo(110)", "note": "There is one in 79 Å², and the atom is 1.4 Å above the bottom cation plane. Its cell has 79 Å², with an electrode strained by up to 3%. It has doubts on large moves of the atoms near its defect.", "r²SCAN+rVV10": 0.74, "PBEsol": 0.69, "LDA": 0.6, "RPBE": 0.76}, {"member": "Ti-ended TiN(111)", "note": "There is one in 79 Å², and the atom is 1.5 Å above the bottom cation plane. Its cell has 79 Å², with an electrode strained by up to 1%. It has doubts on large moves of the atoms near its defect.", "r²SCAN+rVV10": 0.16, "PBEsol": 0.11, "LDA": -0.01, "RPBE": 0.25}, {"member": "W(110)", "note": "There is one in 79 Å², and the atom is 1.4 Å above the bottom cation plane. Its cell has 79 Å², with an electrode strained by up to 2%. It has doubts on large moves of the atoms near its defect.", "r²SCAN+rVV10": 0.72, "PBEsol": 0.66, "LDA": 0.59, "RPBE": 0.71}], "agreement": {"margin": 0.05, "all methods": {"on_each_member's_sign": {"agree": 2, "disagree": 0, "too_close_to_tell": 1}, "on_each_pair's_order": {"agree": 2, "disagree": 0, "too_close_to_tell": 1}}, "PBEsol against r²SCAN+rVV10": {"on_each_member's_sign": {"agree": 3, "disagree": 0}, "on_each_pair's_order": {"agree": 2, "disagree": 0, "too_close_to_tell": 1}, "mean_difference": -0.0533, "mean_absolute_difference_as_percent_of_the_mean_size": 9.9, "mean_absolute_difference_in_changes_between_members_as_percent_of_their_mean_size": 1.7}, "LDA against r²SCAN+rVV10": {"on_each_member's_sign": {"agree": 2, "disagree": 0, "too_close_to_tell": 1}, "on_each_pair's_order": {"agree": 2, "disagree": 0, "too_close_to_tell": 1}, "mean_difference": -0.147, "mean_absolute_difference_as_percent_of_the_mean_size": 27.2, "mean_absolute_difference_in_changes_between_members_as_percent_of_their_mean_size": 6.9}, "RPBE against r²SCAN+rVV10": {"on_each_member's_sign": {"agree": 3, "disagree": 0}, "on_each_pair's_order": {"agree": 2, "disagree": 0, "too_close_to_tell": 1}, "mean_difference": 0.0333, "mean_absolute_difference_as_percent_of_the_mean_size": 7.4, "mean_absolute_difference_in_changes_between_members_as_percent_of_their_mean_size": 17.2}}}]}